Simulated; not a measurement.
{"formula": "Sc6InS4", "space_group": "Cmcm", "property": "orbital make-up of the electronic states", "method": {"name": "r²SCAN, with Löwdin's projections of the states", "program": "our DFT code", "known_error": "In our tests on 61 crystals, our DFT code and VASP agreed within 0.05 eV on a centre and 1 point on a share nine times in ten, but another choice of orbitals often changes a share by 10 to 60% of itself, and typically moves a centre by 0.1 eV, or by 0.3 for an early metal's d and 0.7 for a metal's p."}, "notes": ["Our DFT code projects the states on free atoms' orbitals, made orthogonal by Löwdin's method, and our own script averages over energy, so counts and shares are approximate.", "A shell's centre is the mean energy of the middle 80% of its filled states, over all its element's atoms, and its marks are the means around their 10% and 90% points. Its count includes its share of the bonds, so a formally empty shell has one too.", "Energies are from the Fermi level, and states are counted down to −17 eV. A shell may have gaps between its marks, so its centre is a mean and needn't be a level. Weight in a distant band can pull a mark far out, and the centre too.", "Densities of states are of both spins, and are converged to about 5%, except beside narrow peaks and in dips. Those at the Fermi level are averaged over about 0.1 eV, so beside a steep edge they take in its tail.", "The rest of the states lies in shells that aren't named, such as most elements' outer s, or in no orbital, as between the atoms. Most metals' empty p shells aren't projected on, so their neighbours' counts and shares take in part of that weight.", "The d shell of Sc is wide enough to take in part of the neighbours' states, so its weight in the filled states and at the Fermi level can be too high.", "These states are calculated without spin–orbit coupling, which would split In 5p."], "values": {"filled_shells": {"Sc 3d": {"electrons_per_atom": 1.9, "centre_eV": -2.74, "lower_mark_eV": null, "upper_mark_eV": -0.2}, "In 5s": {"electrons_per_atom": 1.3, "centre_eV": -5.78, "lower_mark_eV": -7.2, "upper_mark_eV": -4.4}, "In 5p": {"electrons_per_atom": 2.8, "centre_eV": -1.79, "lower_mark_eV": -4.3, "upper_mark_eV": -0.9}, "S 3p": {"electrons_per_atom": 4.7, "centre_eV": -5.59, "lower_mark_eV": -6.9, "upper_mark_eV": -4.6}}, "states_at_the_fermi_level_per_eV_per_atom": 0.53, "mean_states_per_eV_per_atom_in_ranges_from_the_fermi_level": {"−1.5 to 0 eV": 0.43, "−0.3 to 0 eV": 0.53, "0 to 0.3 eV": 0.5, "0 to 1.5 eV": 0.79}, "shares_at_the_fermi_level_percent": {"Sc 3d": 84, "In 5p": 4, "S 3p": 3, "the rest": 9}, "states_at_the_fermi_level_per_eV_per_atom_of_its_element": {"Sc 3d": 0.82, "In 5s": 0.017, "In 5p": 0.23, "S 3p": 0.04}}, "structure": {"cell": {"a": 3.685, "b": 12.318, "c": 18.866}, "sites": [["Sc", "4a", 0, 0, 0], ["Sc", "4c", 0, 0.1438, 0.25], ["Sc", "8f", 0, 0.2731, 0.5849], ["Sc", "8f", 0, 0.4599, 0.1586], ["In", "4c", 0, 0.8305, 0.25], ["S", "8f", 0, 0.0915, 0.1214], ["S", "8f", 0, 0.3617, 0.0403]], "relaxed_in": "r²SCAN", "starting_structure": "a guess, made by putting other elements into another crystal's structure, and relaxing or resizing it with learned potentials"}, "ground_state": {"method": "r²SCAN", "program": "our DFT code", "energy_above_hull_meV_per_atom": 0, "magnetic_order": "none"}, "notes_on_the_results": {"notes": ["Part of Sc 3d lies far down, among the s bands, which pull its lower mark down to −8.4 eV, so that isn't given as a value.", "Within 1.5 eV of the Fermi level the density of states, per eV and atom and averaged over about 0.1 eV, is highest (1.26) at the upper end of that range. Within 1.5 eV of the Fermi level it is lowest (0.27) at −1.25 eV."]}, "run_times": {"this_property": ["Our DFT code, r²SCAN single point with density of states (22 atoms, 300 k-points, 1,444-point k-mesh for the density of states): 1.9 min on 16 vCPUs (AMD EPYC)."]}}